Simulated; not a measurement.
{"reaction": "RhH(CO)3 + PH3 → RhH2(PH2)(CO)3", "what": "Oxidative addition in the gas: the metal inserts into the P–H bond of PH3.", "about": "One reaction of two uncharged molecules in the gas. The first is a precursor for atomic layer or chemical vapour deposition, a fragment of one or the product of its earlier exchanges, and the other a co-reactant, etchant, by-product or radical that it may meet. Such reactions run where doses overlap, and are only analogues of those on a surface. The reaction was listed by rule, so the same pair may react faster in another way, and its molecules may never have been made. Each is taken as a monomer, though some, such as BH3 and many of Al's, dimerise. Formulas show which atoms are joined, and no multiple bonds.", "method": {"program": "PySCF 2.15.1, in Gaussian basis sets with density fitting. Elements beyond Kr have scalar-relativistic core potentials, and lighter ones no relativity.", "search": "The learned potential OrbMol-v2 searched each molecule's shapes, conformers and spins. It sought the path from random guesses with the bonds half made, and by drawing the free molecules together, and followed each saddle down on both sides. Isomers of one complex are taken to interconvert freely.", "structures": "The lowest few forms of each molecule and the lowest path's saddles were relaxed in ωB97X-D3(BJ), in def2-TZVP with def2-SVP on C and H. So were that path's intermediates, and the reactants' complex and the deepest one where the potential binds them by over 34 kJ/mol, in one whole spin. That functional also gave the harmonic vibrations (by finite differences), the dipoles, the Mayer bond orders and the Hirshfeld charges, whose free atoms are spherical, spin-restricted Hartree–Fock ones.", "energies": "Single points on those structures in def2-TZVPD, with no counterpoise correction. ωB97M-V is the main method, and each molecule has the spin that is lowest in it. Open shells are unrestricted, and so is a singlet saddle, pair's complex or molecule with a partly filled d shell, where ωB97X-D3(BJ) finds that lower. Those states were tested for stability only in that functional, from which the others start. The d⁰ molecules of Cr, Ru and Os were tested too, unless a doubt says otherwise, but are taken as open shells only where all four functionals prefer that by 8 kJ/mol or more, since exact exchange favours it. Other singlet molecules are restricted and untested. r²SCAN has no exact exchange, and usually puts barriers too low. Spin–orbit coupling is left out, but for the levels of free O, OH and halogen atoms, which are from separate first-order PBE0 runs in our DFT code.", "CCSD(T)": "On restricted Hartree–Fock orbitals with a frozen core, in def2-TZVPP, plus MP2's change on going to def2-QZVPP. It isn't extrapolated to a complete basis. Transition metals' outer s and p shells, and the d shells of Ga to Br and In to I, are correlated in these valence bases with no counterpoise correction, which overbinds their saddles and complexes (by up to 26 kJ/mol, or 39%, in a few tests in MP2).", "thermal_terms": "Ideal gases at 1 bar, of rigid rotors with unscaled harmonic vibrations, each in one conformer. The entropy of modes under about 100 cm⁻¹ is damped by Grimme's formula. All the methods share these terms.", "rates": "Transition-state theory from the free reactants over each saddle, with Eckart's tunnelling. That is in series with their meeting, as hard spheres 5 Å across, and with the products' parting, by detailed balance with such a meeting (or for a single product, with its falling apart at kT/h). They're forward rates, in the limit of high pressure, with any complex in a steady state. An error of 10 kJ/mol changes one eightfold at 300 °C. The shared entropies' error can be tenfold too, and isn't in the spread."}, "known_errors": ["Against measurements on small molecules, ωB97M-V missed three of our five marks. Its reaction enthalpies are off by 7 kJ/mol on average (8%) in 27 cases with no transition metal, which passed, and by 20 (24%) in 14 with one, which missed. Its 16 rates of abstraction are off threefold on average, which passed. Its 12 other rates are off twentyfold, and their changes between like cases by 106%, which missed. The worst are its only two of transition metals: Ti(NMe2)4 with NH3 is ten million times too slow, for no known reason, and Fe(CO)4 with H2, which changes spin, 20,000 times too fast. Its 20 activation energies are off by 7 kJ/mol (42%), which missed. In that order CCSD(T), which lacks that Ti case, is off by 6%, 16%, elevenfold, eightfold and 21%. Four more cases have no calculated rate. Nearly all the rates are of silanes and germanes, and none is of Mo, W, Ru, Rh or Ir, nor of an exchange between centres, a silylation, an addition to an oxo or a transfer of O.", "In 47 random cases with a rate, most of them small, a separate search from other random starts gave one over ten times higher in 1 (2%), by 300,000 times, and over ten times lower in 2.", "DFT refines only the potential's lowest saddle for a stage, unless that fails. "], "molecules": {"RhH(CO)3": {"spin": "singlet", "charges_e": ["Rh +0.07"], "dipole_D": 0.82, "symmetry_number": 2}, "PH3": {"spin": "singlet", "reacting_bonds": ["P–H 1.42 Å, order 0.98"], "charges_e": ["P +0.02"], "dipole_D": 0.72, "symmetry_number": 3}, "RhH2(PH2)(CO)3": {"spin": "singlet", "reacting_bonds": ["Rh–P 2.40 Å, order 0.89", "Rh–H 1.57 Å, order 0.82"], "charges_e": ["Rh +0.20"], "dipole_D": 2.5, "symmetry_number": 1}}, "the_parted_bond_in_the_product": "P–H 2.60 Å, order 0.06", "reaction_enthalpy_at_298_K_kJ_mol": {"ωB97M-V": -18.9, "PW6B95-D3(BJ)": -5.0, "PBE0-D3(BJ)": -19.6, "r²SCAN-D4": -30.0, "CCSD(T)": -23.6, "range": "25.0 kJ/mol, 129% of their mean size", "signs": "agree"}, "of_which_zero_point_kJ_mol": 10.2, "reaction_entropy_at_298_K_J_mol_K": -147.2, "ωB97M-V_reaction_free_energy_at_1_bar_kJ_mol": {"100 °C": 36.4, "200 °C": 51.5, "300 °C": 66.4, "400 °C": 81.2}, "paths": [{"whole_spin": "singlet", "tries": 216, "path": "The lowest found. A lower one may exist.", "stages": [{"saddle_between": "the reactants' complex and the product, by descents in DFT", "imaginary_mode_cm-1": "300i", "enthalpy_over_the_free_reactants_at_298_K_kJ_mol": {"ωB97M-V": 5.3, "PW6B95-D3(BJ)": 13.6, "PBE0-D3(BJ)": -2.3, "r²SCAN-D4": -11.3, "CCSD(T)": -1.1, "range": "24.9 kJ/mol, of values near zero", "signs": "differ"}, "of_which_zero_point_kJ_mol": 4.7, "entropy_at_298_K_J_mol_K": -148.2, "parting": ["P–H 1.73 Å, order 0.47"], "forming": ["Rh–P 2.46 Å, order 0.66", "Rh–H 1.66 Å, order 0.48"], "charge_on_the_first_reactants_atoms_e": 0.09, "structure_Å": "Rh 0.00 0.00 0.00; C -0.10 0.65 -1.84; O -0.10 1.02 -2.92; C -1.93 -0.29 0.32; O -3.03 -0.49 0.51; C 0.30 1.43 1.34; O 0.54 2.26 2.08; H 1.55 0.12 -0.24; P 0.72 -1.98 1.26; H 0.24 -1.60 -0.36; H -0.33 -2.92 1.17; H 1.60 -2.77 0.47"}], "lowest_complexes_found": [{"what": "the reactants' complex", "enthalpy_over_the_free_reactants_at_298_K_kJ_mol": {"ωB97M-V": -70.0, "PW6B95-D3(BJ)": -63.5, "PBE0-D3(BJ)": -81.8, "r²SCAN-D4": -89.2, "range": "25.7 kJ/mol, 34% of their mean size", "signs": "agree"}, "entropy_at_298_K_J_mol_K": -149.1, "parting": ["P–H 1.41 Å, order 0.95"], "forming": ["Rh–P 2.31 Å, order 0.81", "Rh–H 3.24 Å, order 0.00"], "charge_on_the_first_reactants_atoms_e": -0.11}]}], "rates": {"°C": [100, 200, 300, 400], "log10_rate_constant_cm3_per_molecule_and_s": {"ωB97M-V": [-14.9, -14.6, -14.4, -14.2], "PW6B95-D3(BJ)": [-16.1, -15.6, -15.2, -14.9], "PBE0-D3(BJ)": [-13.9, -13.8, -13.7, -13.7], "r²SCAN-D4": [-12.6, -12.8, -12.9, -13.0], "CCSD(T)": [-14.0, -13.9, -13.8, -13.7], "range": [3.5, 2.8, 2.3, 1.9]}, "ωB97M-V_log10_chance_per_collision": [-5.5, -5.3, -5.1, -5.0], "ωB97M-V_limited_at_300_°C_by": "a saddle", "ωB97M-V_tunnelling_factor_at_the_highest_saddle": [1.1, 1.0, 1.0, 1.0]}, "doubts": ["A single product has to lose its energy in collisions, so at a reactor's low pressure the rate can be far lower, or the product may fall apart in another way."], "run_times": ["search over shapes, conformers and spins, with the learned potential OrbMol-v2, 3 runs (4 to 12 atoms): 14 to 59 s each on 4 vCPUs (AMD EPYC, Intel Xeon).", "ωB97X-D3(BJ) relaxations and vibrations, and single points in four functionals, in PySCF (8 atoms): 1,799 s on 16 vCPUs (Intel Xeon).", "ωB97X-D3(BJ) relaxations and vibrations, and single points in four functionals, in PySCF (4 atoms): 21 s on 4 vCPUs (AMD EPYC).", "ωB97X-D3(BJ) relaxations and vibrations, and single points in four functionals, in PySCF (12 atoms): 1,446 s on 8 vCPUs (AMD EPYC).", "search for a reaction's path, with the learned potential OrbMol-v2, 2 runs (12 atoms): 231 to 362 s each on 16 vCPUs (AMD EPYC, Intel Xeon).", "ωB97X-D3(BJ) saddle search and vibrations, and single points in four functionals, in PySCF (12 atoms): 2,729 s on 8 vCPUs (Intel Xeon).", "ωB97X-D3(BJ) relaxation of a complex, its vibrations, and single points in four functionals, in PySCF (12 atoms): 576 s on 8 vCPUs (AMD EPYC).", "CCSD(T) in a triple-zeta basis, and MP2 in that and a quadruple-zeta one, in PySCF, 3 runs (8 to 12 atoms): 935 to 3,646 s each on 16 vCPUs (AMD EPYC, Intel Xeon).", "CCSD(T) in a triple-zeta basis, and MP2 in that and a quadruple-zeta one, in PySCF (4 atoms): 7 s on 4 vCPUs (AMD EPYC)."]}